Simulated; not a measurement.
{"series": "Adsorption of PH3 on monoclinic HfO₂(-111), beyond DFT", "what_changes": "how the surface is ended", "about": "These values are gathered from the members' own records, and the series may have further members that aren't given here. A pair of members is compared in the methods that have both. The methods disagree on it if two put it in opposite orders, each by more than any stated margin, and it's otherwise too close to tell if one is within that margin. Signs are counted likewise. A percentage is null where the mean size is within the margin. Agreement between methods doesn't show that they're right.", "quantities": [{"quantity": "adsorption energy, in eV", "methods_and_checks": ["Plane-wave PAW DFT, with one adsorbate in a periodic slab's cell. A learned potential proposed the poses, r²SCAN+rVV10 relaxed the best, and the other functionals took its lowest structure, which they relaxed again on metals and left as it was elsewhere, so another form may be lower in them. Each value is for the lowest structure found in which the adsorbate stays whole, counted from the clean slab and the free adsorbate, and is negative for binding. A member that reacted in every start, or in effect in its lowest structure, is missing. Reactions weren't searched for and no barrier was calculated, so a member with no remark on a lower product may be only metastable too. Members can also differ in their cell, as each one's coverage shows, and unlike surfaces in their slab's thickness and in how fully they're ended. The methods beyond DFT are single points on r²SCAN+rVV10's structures. The RPA takes the whole slab and PBEsol's orbitals, and rSE adds renormalised single excitations. A CCSD(T)-corrected value is RPA+rSE's on the slab, or failing that r²SCAN+rVV10's, plus CCSD(T)'s difference from it on a capped cluster."], "members": [{"member": "bare monoclinic HfO₂(-111)", "note": "0.8 per nm²; P bonded to the surface's Hf at 2.83 Å; in r²SCAN+rVV10 its class is unchecked against measurements; in RPA+rSE its class is unchecked against measurements", "RPA+rSE": -0.81, "RPA": -0.68, "r²SCAN+rVV10": -0.77, "rev-vdW-DF2": -0.68, "RPBE-D3": -0.65, "HSE06-D3": -0.86, "ωB97M-V": -0.76}, {"member": "fluorinated monoclinic HfO₂(-111), with 18.3 F per nm²", "note": "0.8 per nm²; P bonded to the surface's Hf at 2.94 Å, with 1 Hf–F bond of the slab opened; counted from a metastable form of the clean slab; in r²SCAN+rVV10 its class is unchecked against measurements; in RPA+rSE its class is unchecked against measurements", "RPA+rSE": -0.68, "RPA": -0.62, "r²SCAN+rVV10": -0.68, "rev-vdW-DF2": -0.54, "RPBE-D3": -0.42, "HSE06-D3": -0.8, "ωB97M-V": -0.66}, {"member": "hydroxylated monoclinic HfO₂(-111), with 2.3 terminal OH and 2.3 bridging OH per nm²", "note": "0.8 per nm²; P bonded to the surface's Hf at 2.88 Å; in r²SCAN+rVV10 its class is unchecked against measurements; in RPA+rSE its class is unchecked against measurements", "RPA+rSE": -0.82, "RPA": -0.68, "r²SCAN+rVV10": -0.78, "rev-vdW-DF2": -0.67, "RPBE-D3": -0.66, "HSE06-D3": -0.87, "ωB97M-V": -0.8}], "agreement": {"margin": 0.05, "all methods": {"on_each_member's_sign": {"agree": 3, "disagree": 0}, "on_each_pair's_order": {"agree": 2, "disagree": 0, "too_close_to_tell": 1}}, "RPA against RPA+rSE": {"on_each_member's_sign": {"agree": 3, "disagree": 0}, "on_each_pair's_order": {"agree": 2, "disagree": 0, "too_close_to_tell": 1}, "mean_difference": 0.11, "mean_absolute_difference_as_percent_of_the_mean_size": 14.3, "mean_absolute_difference_in_changes_between_members_as_percent_of_their_mean_size": 57.1}, "r²SCAN+rVV10 against RPA+rSE": {"on_each_member's_sign": {"agree": 3, "disagree": 0}, "on_each_pair's_order": {"agree": 2, "disagree": 0, "too_close_to_tell": 1}, "mean_difference": 0.0267, "mean_absolute_difference_as_percent_of_the_mean_size": 3.5, "mean_absolute_difference_in_changes_between_members_as_percent_of_their_mean_size": 28.6}, "rev-vdW-DF2 against RPA+rSE": {"on_each_member's_sign": {"agree": 3, "disagree": 0}, "on_each_pair's_order": {"agree": 2, "disagree": 0, "too_close_to_tell": 1}, "mean_difference": 0.14, "mean_absolute_difference_as_percent_of_the_mean_size": 18.2, "mean_absolute_difference_in_changes_between_members_as_percent_of_their_mean_size": 14.3}, "RPBE-D3 against RPA+rSE": {"on_each_member's_sign": {"agree": 3, "disagree": 0}, "on_each_pair's_order": {"agree": 2, "disagree": 0, "too_close_to_tell": 1}, "mean_difference": 0.193, "mean_absolute_difference_as_percent_of_the_mean_size": 25.1, "mean_absolute_difference_in_changes_between_members_as_percent_of_their_mean_size": 71.4}, "HSE06-D3 against RPA+rSE": {"on_each_member's_sign": {"agree": 3, "disagree": 0}, "on_each_pair's_order": {"agree": 2, "disagree": 0, "too_close_to_tell": 1}, "mean_difference": -0.0733, "mean_absolute_difference_as_percent_of_the_mean_size": 9.5, "mean_absolute_difference_in_changes_between_members_as_percent_of_their_mean_size": 50.0}, "ωB97M-V against RPA+rSE": {"on_each_member's_sign": {"agree": 3, "disagree": 0}, "on_each_pair's_order": {"agree": 2, "disagree": 0, "too_close_to_tell": 1}, "mean_difference": 0.03, "mean_absolute_difference_as_percent_of_the_mean_size": 3.9, "mean_absolute_difference_in_changes_between_members_as_percent_of_their_mean_size": 21.4}}}]}